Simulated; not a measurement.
{"series": "Wet etching by water, helped by ethylenediamine, with 3 further water molecules: Si–NH₂, with NH₂ or NHSiH₃ on the centre", "what_changes": "the number of NHSiH₃ groups on the centre", "about": "These values are gathered from the members' own records, and the series may have further members that aren't given here. A pair of members is compared in the methods that have both. The methods disagree on it if two put it in opposite orders, each by more than any stated margin, and it's otherwise too close to tell if one is within that margin. Signs are counted likewise. A percentage is null where the mean size is within the margin. Agreement between methods doesn't show that they're right.", "quantities": [{"quantity": "the free-energy barrier at 25 °C, in kJ/mol, as the largest rise from the separate reactants, their complex or an intermediate", "methods_and_checks": ["Each cluster is a free molecule, whose name gives the bond that breaks after a dash, or as atoms 1 and 2 of its SMILES, and one step's rate isn't a film's etch rate. The functionals' values are def2-TZVPD single points by PySCF 2.15.1, in SMD water unless another continuum is named, on B3LYP-D4's structures, which a learned potential proposed, and with B3LYP-D4's vibrations. Any CCSD(T) is Psi4 1.11's DLPNO, with MP2's correction to the basis limit and ωB97M-V's solvation. The separate reactants are the cluster alone, and the etchant with its waters, each at 1 mol/L but for water, which is pure. Every method's barrier is along the path whose top is the lowest found by ωB97M-V, though it may start from a minimum beside that path, and every method's highest free energy is on that same path, which needn't be the lowest by the other methods. These calculations missed their check against measurements. ωB97M-V's barriers are 13 kJ/mol (17%) off on average for molecules in water, and order 49 of 53 clearly different pairs rightly, but its differences are about as far off as the measured ones are large. Against films' etch rates it's 27 kJ/mol (30%) off for Si, Ge and their compounds, and 44 (54%) too low for metals' oxides. It orders only 24 of 35 clear pairs of films rightly, and wrongly makes nitride faster than silica in dilute HF, and Ge slower than Si in H₂O₂.", "Water's own path also runs in such a bath, so a barrier above water's doesn't mean that this etchant slows the step."], "members": [{"member": "Si(NH₂)₃–NH₂", "note": "Associative.", "ωB97M-V": 60.8, "PBE0-D3(BJ)": 51.0, "r²SCAN-D4": 45.7, "LC-ωPBE-D3(BJ)": 58.4, "ωB97M-V in C-PCM": 68.0}, {"member": "Si(NHSiH₃)₃–NH₂", "note": "Associative.", "ωB97M-V": 63.8, "PBE0-D3(BJ)": 57.8, "r²SCAN-D4": 53.8, "LC-ωPBE-D3(BJ)": 60.0, "ωB97M-V in C-PCM": 70.3}], "agreement": {"margin": 4.0, "all methods": {"on_each_member's_sign": {"agree": 2, "disagree": 0}, "on_each_pair's_order": {"agree": 0, "disagree": 0, "too_close_to_tell": 1}}, "PBE0-D3(BJ) against ωB97M-V": {"on_each_member's_sign": {"agree": 2, "disagree": 0}, "on_each_pair's_order": {"agree": 0, "disagree": 0, "too_close_to_tell": 1}, "mean_difference": -7.9, "mean_absolute_difference_as_percent_of_the_mean_size": 12.7, "mean_absolute_difference_in_changes_between_members_as_percent_of_their_mean_size": null}, "r²SCAN-D4 against ωB97M-V": {"on_each_member's_sign": {"agree": 2, "disagree": 0}, "on_each_pair's_order": {"agree": 0, "disagree": 0, "too_close_to_tell": 1}, "mean_difference": -12.5, "mean_absolute_difference_as_percent_of_the_mean_size": 20.1, "mean_absolute_difference_in_changes_between_members_as_percent_of_their_mean_size": null}, "LC-ωPBE-D3(BJ) against ωB97M-V": {"on_each_member's_sign": {"agree": 2, "disagree": 0}, "on_each_pair's_order": {"agree": 0, "disagree": 0, "too_close_to_tell": 1}, "mean_difference": -3.1, "mean_absolute_difference_as_percent_of_the_mean_size": 5.0, "mean_absolute_difference_in_changes_between_members_as_percent_of_their_mean_size": null}, "ωB97M-V in C-PCM against ωB97M-V": {"on_each_member's_sign": {"agree": 2, "disagree": 0}, "on_each_pair's_order": {"agree": 0, "disagree": 0, "too_close_to_tell": 1}, "mean_difference": 6.85, "mean_absolute_difference_as_percent_of_the_mean_size": 11.0, "mean_absolute_difference_in_changes_between_members_as_percent_of_their_mean_size": null}}}, {"quantity": "the path's highest free energy above the separate reactants at 25 °C, in kJ/mol", "methods_and_checks": ["Each cluster is a free molecule, whose name gives the bond that breaks after a dash, or as atoms 1 and 2 of its SMILES, and one step's rate isn't a film's etch rate. The functionals' values are def2-TZVPD single points by PySCF 2.15.1, in SMD water unless another continuum is named, on B3LYP-D4's structures, which a learned potential proposed, and with B3LYP-D4's vibrations. Any CCSD(T) is Psi4 1.11's DLPNO, with MP2's correction to the basis limit and ωB97M-V's solvation. The separate reactants are the cluster alone, and the etchant with its waters, each at 1 mol/L but for water, which is pure. Every method's barrier is along the path whose top is the lowest found by ωB97M-V, though it may start from a minimum beside that path, and every method's highest free energy is on that same path, which needn't be the lowest by the other methods. These calculations missed their check against measurements. ωB97M-V's barriers are 13 kJ/mol (17%) off on average for molecules in water, and order 49 of 53 clearly different pairs rightly, but its differences are about as far off as the measured ones are large. Against films' etch rates it's 27 kJ/mol (30%) off for Si, Ge and their compounds, and 44 (54%) too low for metals' oxides. It orders only 24 of 35 clear pairs of films rightly, and wrongly makes nitride faster than silica in dilute HF, and Ge slower than Si in H₂O₂.", "Water's own path also runs in such a bath, so a barrier above water's doesn't mean that this etchant slows the step."], "members": [{"member": "Si(NH₂)₃–NH₂", "ωB97M-V": 60.8, "PBE0-D3(BJ)": 51.0, "r²SCAN-D4": 45.7, "LC-ωPBE-D3(BJ)": 58.4, "ωB97M-V in C-PCM": 68.0}, {"member": "Si(NHSiH₃)₃–NH₂", "ωB97M-V": 63.8, "PBE0-D3(BJ)": 57.8, "r²SCAN-D4": 53.8, "LC-ωPBE-D3(BJ)": 60.0, "ωB97M-V in C-PCM": 70.3}], "agreement": {"margin": 4.0, "all methods": {"on_each_member's_sign": {"agree": 2, "disagree": 0}, "on_each_pair's_order": {"agree": 0, "disagree": 0, "too_close_to_tell": 1}}, "PBE0-D3(BJ) against ωB97M-V": {"on_each_member's_sign": {"agree": 2, "disagree": 0}, "on_each_pair's_order": {"agree": 0, "disagree": 0, "too_close_to_tell": 1}, "mean_difference": -7.9, "mean_absolute_difference_as_percent_of_the_mean_size": 12.7, "mean_absolute_difference_in_changes_between_members_as_percent_of_their_mean_size": null}, "r²SCAN-D4 against ωB97M-V": {"on_each_member's_sign": {"agree": 2, "disagree": 0}, "on_each_pair's_order": {"agree": 0, "disagree": 0, "too_close_to_tell": 1}, "mean_difference": -12.5, "mean_absolute_difference_as_percent_of_the_mean_size": 20.1, "mean_absolute_difference_in_changes_between_members_as_percent_of_their_mean_size": null}, "LC-ωPBE-D3(BJ) against ωB97M-V": {"on_each_member's_sign": {"agree": 2, "disagree": 0}, "on_each_pair's_order": {"agree": 0, "disagree": 0, "too_close_to_tell": 1}, "mean_difference": -3.1, "mean_absolute_difference_as_percent_of_the_mean_size": 5.0, "mean_absolute_difference_in_changes_between_members_as_percent_of_their_mean_size": null}, "ωB97M-V in C-PCM against ωB97M-V": {"on_each_member's_sign": {"agree": 2, "disagree": 0}, "on_each_pair's_order": {"agree": 0, "disagree": 0, "too_close_to_tell": 1}, "mean_difference": 6.85, "mean_absolute_difference_as_percent_of_the_mean_size": 11.0, "mean_absolute_difference_in_changes_between_members_as_percent_of_their_mean_size": null}}}]}